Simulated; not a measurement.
{"material": "P6₃/mmc Na₃As(10-10) on P-1 Ca₂V₂O₇(001)", "family": "junctions of semiconductors and insulators", "design": {"substrate": "Ca2V2O7", "film": "Na3As", "fit": 1}, "method": "One abrupt interface between two stoichiometric slabs in vacuum, at 0 K, with the film strained to the substrate. Indices are on the axes of each space group's standard setting. Each crystal was relaxed beforehand in r²SCAN+rVV10 in VASP. The learned potential PET-MAD ranked its faces and endings, and with D3 chose the arrangement, and but for magnetic metals and some other magnets set the film's thinning and inner displacements and each slab's far face, which DFT holds as they are. r²SCAN+rVV10 in our DFT code (PAW, 480 eV, dipole correction) relaxed up to 6 Å on each side of the interface, and the same atoms of each slab alone, for up to three pairs of endings. The values are those of the pair with the highest work of separation less the cost of its two cuts, which is the potential's less what the bare slabs gain in DFT. Band edges are those of the unstrained bulk crystals in HSE06, plus any spin–orbit shift from r²SCAN in VASP, lined up by the atoms' potentials in each slab's middle, and followed to the interface along any field there.", "check_against_measurements": {"summary": "The valence offsets were compared with published measurements on 103 pairs, whatever face was measured, and the conduction offsets on 40, many of them derived from measured gaps. They were 0.91 and 0.93 eV off (root mean square). Half of the valence offsets were within 0.38 eV, but 19 missed by over 1 eV, and the worst by 3.9 eV. Sorted afterwards, those with a face that is said to be made neutral by a partly filled plane, or with a warning of a field, did no better than predicting no change, and those with a gap of over 6 eV were about 1.2 eV off. The work and the dipole are unchecked. About a fifth of the library was added after this comparison: most of its magnets, ordered alloys and semimetals, every crystal of over 24 atoms, and those with Pr, Nd or a noble gas.", "properties": {"valence offset": {"bar": "missed, with a mean error in a change of 0.92 eV, against a bar of 0.35 and 1.76 for predicting no change", "least_change_taken_as_resolved": "0.95 eV"}, "conduction offset": {"bar": "missed, with a mean error in a change of 0.70 eV, against a bar of 0.35 and 1.42 for predicting no change", "least_change_taken_as_resolved": "0.95 eV"}}}, "warnings": ["Nothing tests how far the two crystals would react in time, or whether this interface could be grown. Other faces, endings or oxygen contents can give very different values."], "caution": "Some of these results are doubtful; see the notes after them.", "substrate": {"formula": "Ca2V2O7", "space_group": "P-1", "lattice_lengths_A": [6.649, 6.915, 6.995], "face": "(001)", "cells_in_the_ending": 1, "outer_planes_before_relaxing": "O, CaO₂ at 0.5 Å, CaVO at 1.1 Å, VO at 1.8 Å", "on_the_relaxed_bare_face": "each element's outermost atom lies at a depth of 0.0 Å for O, 0.8 Å for Ca and 1.2 Å for V", "hse06_gap_eV": 4.51, "r2scan_rvv10_gap_without_spin_orbit_coupling_eV": 3.19, "spin_orbit_coupling_included": false, "bare_ionisation_energy_eV": 7.8, "bare_electron_affinity_eV": 3.29}, "film": {"formula": "Na3As", "space_group": "P6_3/mmc", "lattice_lengths_A": [5.011, 5.011, 8.929], "face": "(10-10)", "cells_in_the_ending": 1, "outer_planes_before_relaxing": "Na, Na₂As at 1.4 Å, Na₂As at 2.9 Å (the cut goes through a plane of Na₂, and leaves it partly filled, with Na)", "on_the_relaxed_bare_face": "each element's outermost atom lies at a depth of 0.0 Å for Na and 1.4 Å for As", "note": "The lattice lengths are the unstrained crystal's, and the bare levels the strained film's.", "hse06_gap_eV": 0.72, "r2scan_rvv10_gap_without_spin_orbit_coupling_eV": 0.69, "spin_orbit_coupling_included": true, "bare_ionisation_energy_eV": 3.05, "bare_electron_affinity_eV": 2.33}, "fit": "2 cells of Na₃As(10-10) on 2 of Ca₂V₂O₇(001), with [0001] along [1-10], in 91.3 Å² and 228 atoms; the film is strained by +3.0% and −1.0% in the plane and −0.3% along its normal", "values": {"valence_offset_eV": 3.59, "conduction_offset_eV": -0.2, "work_of_separation_J_per_m2": 0.57, "shortest_distance_across_A": 2.2, "interface_dipole_eV": -1.16, "alignment": "straddling (type I), with the lower conduction edge in Na₃As and the higher valence edge in Na₃As"}, "standard_errors": {}, "definitions": {"valence_offset_eV": "The film's valence edge less the substrate's.", "conduction_offset_eV": "The film's conduction edge less the substrate's.", "work_of_separation_J_per_m2": "The energy to part the interface into two relaxed slabs, with the film still strained.", "shortest_distance_across_A": "The shortest distance between an atom of the substrate and one of the film.", "interface_dipole_eV": "How far joining raises the film's levels against the substrate's, from where a common vacuum level puts them."}, "search": ["the learned potential PET-MAD, with D3's dispersion, relaxed 32 placings of 2 pairs of endings, and has a work of separation of 0.83 J/m² for this one", "Ca₂V₂O₇ ends, before relaxing and in one cell of its face, in O, CaO₂ at 0.5 Å, CaVO at 1.1 Å, VO at 1.8 Å", "Na₃As ends, before relaxing and in one cell of its face, in Na, Na₂As at 1.4 Å, Na₂As at 2.9 Å (the cut goes through a plane of Na₂, and leaves it partly filled, with Na)"], "other_endings": ["in the same DFT with Ca₂V₂O₇ ending in O, O₂ at 1.3 Å, V at 1.8 Å, CaVO at 2.4 Å (the cut goes through a plane of VO₂, and leaves it partly filled, with O), which ranks 0.16 J/m² behind: valence offset +3.67 eV, conduction offset −0.12 eV, dipole −2.55 eV and work of separation 0.47 J/m², with a bare ionisation energy of 9.27 eV for Ca₂V₂O₇ and Na–O nearest across (its joined cell's furthest atom, of Na, moved 1.19 Å; less sure, for charge in r²SCAN's own bands)"], "bonding": "shortest distance across 2.20 Å (Na–O, the film's atom first); contacts within 1.17 times their covalent radii and 0.7 Å of both atoms' shortest: Na–O 9.9 per nm² at 2.20–2.47 Å, Na–V 1.1 per nm² at 2.94 Å, As–Ca 2.2 per nm² at 3.08–3.22 Å, Na–Ca 1.1 per nm² at 3.68 Å", "structure": {"cell_A": [[-5.811, 6.864, 0.0], [-7.487, -6.864, 0.0], [0.0, 0.0, 57.6]], "symbols": "O O Ca O O Ca V V O O O O O O V V Ca O O Ca O O O O Ca O O Ca V V O O O O O O V V Ca O O Ca O O O O Ca O O Ca V V O O O O O O V V Ca O O Ca O O O O Ca O O Ca V V O O O O O O V V Ca O O Ca O O O O Ca O O Ca V V O O O O O O V V Ca O O Ca O O O O Ca O O Ca V V O O O O O O V V Ca O O Ca O O Na Na Na As Na Na As Na Na Na Na As Na Na As Na Na Na Na As Na Na As Na Na Na Na As Na Na As Na Na Na Na As Na Na As Na Na Na Na As Na Na As Na Na Na Na As Na Na As Na Na Na Na As Na Na As Na Na Na Na As Na Na As Na Na Na Na As Na Na As Na Na Na Na As Na Na As Na Na Na Na As Na Na As Na", "substrate_atoms": 132, "positions_from_the_learned_potential_A": [[-3.08, 1.61, 6.57], [-9.13, -2.9, 7.18], [-9.6, -0.6, 7.41], [-6.13, 1.82, 7.1], [-7.35, -0.62, 7.35], [-5.98, 4.02, 7.75], [-2.56, 2.63, 7.77], [-7.41, -6.2, 8.15], [-11.64, -0.34, 8.38], [-3.93, 3.26, 8.61], [-1.58, 1.52, 8.78], [-9.58, -1.09, 9.67], [-7.34, -2.84, 9.95], [-6.16, 0.94, 10.01], [-11.32, -0.07, 10.21], [-8.63, -2.05, 10.74], [-4.47, 3.29, 10.9], [-3.71, 1.1, 10.92], [-11.79, -1.24, 11.28], [-1.44, 1.32, 11.28], [-9.59, -3.25, 11.52], [-7.99, -1.01, 11.91], [-6.29, 1.45, 12.88], [-4.71, 3.68, 13.28], [-5.35, 5.97, 13.46], [-2.52, 1.68, 13.46], [-10.58, -0.69, 13.88], [-9.8, -2.86, 13.88], [-5.67, 2.48, 14.07], [-3.01, 0.54, 14.56], [-8.12, -0.5, 14.71], [-7.79, -3.62, 14.89], [-4.67, 1.53, 15.15], [-5.2, 5.66, 15.92], [-10.41, -2.92, 16.18], [-2.59, 0.82, 16.35], [-7.7, -0.21, 16.5], [-4.21, 4.71, 16.99], [-8.4, -3.68, 17.19], [-7.62, -5.85, 17.19], [-8.19, -1.36, 17.6], [-4.53, 1.22, 17.6], [-5.16, 3.51, 17.79], [-11.07, -1.12, 18.19], [-2.72, 1.34, 19.16], [-8.62, -3.29, 19.59], [-9.21, -0.97, 19.71], [-5.49, 1.56, 19.84], [-6.78, -0.82, 20.28], [-5.35, 4.0, 20.0], [-2.12, 2.38, 20.34], [-5.95, 0.46, 20.95], [-11.29, -0.62, 21.04], [-3.42, 3.17, 21.11], [-8.65, -5.42, 21.47], [-9.17, -1.3, 22.12], [-6.18, 3.82, 22.13], [-5.63, 0.82, 22.77], [-10.8, -0.36, 22.8], [-8.25, -2.28, 23.24], [-4.18, 3.19, 23.26], [-3.49, 1.12, 23.99], [-11.13, -1.51, 23.95], [-1.19, 1.11, 23.8], [-9.21, -3.52, 23.91], [-7.82, -1.14, 24.45], [-9.73, 1.61, 6.57], [-8.29, 3.96, 7.18], [-2.95, -0.6, 7.41], [-6.97, -5.05, 7.1], [-0.7, -0.62, 7.35], [-6.82, -2.84, 7.75], [-9.21, 2.63, 7.77], [-6.57, 0.67, 8.15], [-4.99, -0.34, 8.38], [-4.76, -3.6, 8.61], [-8.23, 1.52, 8.78], [-2.93, -1.09, 9.67], [-6.5, 4.03, 9.95], [-7.0, -5.92, 10.01], [-4.67, -0.07, 10.21], [-7.79, 4.82, 10.74], [-5.31, -3.58, 10.9], [-10.36, 1.1, 10.92], [-5.15, -1.24, 11.28], [-8.09, 1.32, 11.28], [-8.75, 3.62, 11.52], [-1.34, -1.01, 11.91], [-7.13, -5.42, 12.88], [-5.55, -3.18, 13.28], [-6.18, -0.9, 13.46], [-9.17, 1.68, 13.46], [-3.93, -0.69, 13.88], [-3.15, -2.86, 13.88], [-6.5, -4.39, 14.07], [-9.66, 0.54, 14.56], [-1.47, -0.5, 14.71], [-6.95, 3.24, 14.89], [-11.32, 1.53, 15.15], [-6.04, -1.21, 15.92], [-3.76, -2.92, 16.18], [-9.24, 0.82, 16.35], [-1.05, -0.21, 16.5], [-5.04, -2.15, 16.99], [-7.56, 3.19, 17.19], [-6.78, 1.02, 17.19], [-1.54, -1.36, 17.6], [-11.18, 1.22, 17.6], [-6.0, -3.35, 17.79], [-4.42, -1.12, 18.19], [-9.37, 1.34, 19.16], [-7.8, 3.57, 19.56], [-2.66, -0.99, 19.64], [-6.48, -5.32, 19.83], [-6.26, 6.11, 20.2], [-6.24, -3.03, 20.13], [-8.74, 2.36, 20.34], [-7.02, -6.44, 20.92], [-4.26, -0.47, 21.31], [-4.22, -3.75, 21.17], [-7.72, 1.35, 21.36], [-2.16, -0.97, 23.09], [-6.89, -2.97, 22.49], [-12.41, 0.61, 22.79], [-4.04, -0.25, 23.09], [-7.13, 4.35, 23.41], [-4.95, -3.84, 23.43], [-9.92, 0.85, 23.59], [-4.69, -1.44, 24.04], [-7.67, 1.05, 23.62], [-8.37, 3.24, 23.79], [-6.03, 4.22, 24.7], [-6.44, 1.12, 51.03], [-2.59, 0.72, 49.63], [-6.55, 4.95, 49.62], [-4.57, 2.83, 49.58], [-9.17, -3.45, 48.15], [-11.19, -1.17, 48.16], [-7.28, -5.75, 48.29], [-4.57, 2.84, 46.73], [-1.67, -0.6, 46.79], [-4.51, -1.14, 45.32], [-8.37, 3.39, 45.32], [-6.44, 1.12, 45.35], [-3.59, 1.67, 43.88], [-5.54, 4.01, 43.88], [-1.66, -0.6, 43.85], [-6.44, 1.12, 42.45], [-3.54, -2.31, 42.42], [-2.64, 0.57, 40.99], [-6.5, 5.1, 40.99], [-4.57, 2.84, 41.03], [-9.21, -3.48, 39.55], [-11.16, -1.14, 39.56], [-7.28, -5.74, 39.52], [-4.57, 2.84, 38.13], [-1.66, -0.59, 38.1], [-4.51, -1.14, 36.67], [-8.37, 3.39, 36.67], [-6.44, 1.12, 36.7], [-3.59, 1.67, 35.23], [-5.54, 4.01, 35.23], [-1.66, -0.6, 35.2], [-6.44, 1.12, 33.8], [-3.54, -2.31, 33.77], [-2.64, 0.57, 32.34], [-6.5, 5.1, 32.34], [-4.57, 2.84, 32.38], [-9.21, -3.48, 30.9], [-11.16, -1.14, 30.91], [-7.28, -5.74, 30.87], [-4.37, 2.6, 29.42], [-1.45, -0.69, 29.47], [-4.16, -1.02, 28.26], [-8.89, 2.33, 27.97], [-6.36, 0.99, 27.93], [-3.93, 1.47, 26.27], [-6.02, 3.91, 27.03], [-1.66, -0.14, 26.74], [-12.46, -0.76, 25.56], [-10.18, -2.32, 51.03], [-6.33, -2.71, 49.63], [-10.29, 1.52, 49.62], [-8.31, -0.6, 49.58], [-5.43, -0.02, 48.15], [-7.45, 2.26, 48.16], [-3.53, -2.31, 48.29], [-8.31, -0.6, 46.73], [-5.41, -4.03, 46.79], [-8.25, -4.58, 45.32], [-12.11, -0.05, 45.32], [-10.18, -2.31, 45.35], [-7.34, -1.77, 43.88], [-9.29, 0.57, 43.88], [-5.4, -4.03, 43.85], [-10.18, -2.31, 42.45], [-7.28, -5.74, 42.42], [-6.38, -2.86, 40.99], [-10.24, 1.67, 40.99], [-8.31, -0.6, 41.03], [-5.46, -0.05, 39.55], [-7.41, 2.29, 39.56], [-3.53, -2.31, 39.52], [-8.31, -0.59, 38.13], [-5.41, -4.02, 38.1], [-8.25, -4.58, 36.67], [-12.11, -0.05, 36.67], [-10.18, -2.31, 36.7], [-7.34, -1.77, 35.23], [-9.29, 0.57, 35.23], [-5.4, -4.03, 35.2], [-10.18, -2.31, 33.8], [-7.28, -5.74, 33.77], [-6.38, -2.86, 32.34], [-10.24, 1.67, 32.34], [-8.31, -0.6, 32.38], [-5.46, -0.05, 30.9], [-7.41, 2.29, 30.91], [-3.53, -2.31, 30.87], [-8.34, -0.72, 29.23], [-5.81, -3.68, 29.32], [-8.48, -4.09, 27.03], [-12.16, 0.39, 28.19], [-10.55, -2.17, 28.04], [-6.26, -1.42, 25.96], [-9.57, -0.54, 25.83], [-5.47, -4.21, 26.44], [-3.22, -2.29, 25.62]], "relaxed_positions_A": [[-3.08, 1.61, 6.57], [-9.13, -2.9, 7.18], [-9.6, -0.6, 7.41], [-6.13, 1.82, 7.1], [-7.35, -0.62, 7.35], [-5.98, 4.02, 7.75], [-2.56, 2.63, 7.77], [-7.41, -6.2, 8.15], [-11.64, -0.34, 8.38], [-3.93, 3.26, 8.61], [-1.58, 1.52, 8.78], [-9.58, -1.09, 9.67], [-7.34, -2.84, 9.95], [-6.16, 0.94, 10.01], [-11.32, -0.07, 10.21], [-8.63, -2.05, 10.74], [-4.47, 3.29, 10.9], [-3.71, 1.1, 10.92], [-11.79, -1.24, 11.28], [-1.44, 1.32, 11.28], [-9.59, -3.25, 11.52], [-7.99, -1.01, 11.91], [-6.29, 1.45, 12.88], [-4.71, 3.68, 13.28], [-5.35, 5.97, 13.46], [-2.52, 1.68, 13.46], [-10.58, -0.69, 13.88], [-9.8, -2.86, 13.88], [-5.67, 2.48, 14.07], [-3.01, 0.54, 14.56], [-8.12, -0.5, 14.71], [-7.79, -3.62, 14.89], [-4.67, 1.53, 15.15], [-5.2, 5.66, 15.92], [-10.41, -2.92, 16.18], [-2.59, 0.82, 16.35], [-7.7, -0.21, 16.5], [-4.21, 4.71, 16.99], [-8.4, -3.68, 17.19], [-7.62, -5.85, 17.19], [-8.19, -1.36, 17.6], [-4.53, 1.22, 17.6], [-5.16, 3.51, 17.79], [-11.07, -1.12, 18.19], [-2.72, 1.34, 19.16], [-8.63, -3.28, 19.56], [-9.18, -0.95, 19.75], [-5.49, 1.55, 19.81], [-6.82, -0.83, 20.24], [-5.36, 3.96, 20.03], [-2.12, 2.38, 20.34], [-5.91, 0.4, 20.92], [-11.25, -0.6, 21.0], [-3.42, 3.16, 21.12], [-8.66, -5.41, 21.46], [-9.15, -1.3, 22.12], [-6.16, 3.8, 22.13], [-5.67, 0.75, 22.73], [-10.79, -0.35, 22.78], [-8.24, -2.27, 23.25], [-4.15, 3.22, 23.32], [-3.5, 1.13, 23.99], [-11.08, -1.49, 23.95], [-1.2, 1.1, 23.81], [-9.19, -3.53, 23.89], [-7.83, -1.13, 24.46], [-9.73, 1.61, 6.57], [-8.29, 3.96, 7.18], [-2.95, -0.6, 7.41], [-6.97, -5.05, 7.1], [-0.7, -0.62, 7.35], [-6.82, -2.84, 7.75], [-9.21, 2.63, 7.77], [-6.57, 0.67, 8.15], [-4.99, -0.34, 8.38], [-4.76, -3.6, 8.61], [-8.23, 1.52, 8.78], [-2.93, -1.09, 9.67], [-6.5, 4.03, 9.95], [-7.0, -5.92, 10.01], [-4.67, -0.07, 10.21], [-7.79, 4.82, 10.74], [-5.31, -3.58, 10.9], [-10.36, 1.1, 10.92], [-5.15, -1.24, 11.28], [-8.09, 1.32, 11.28], [-8.75, 3.62, 11.52], [-1.34, -1.01, 11.91], [-7.13, -5.42, 12.88], [-5.55, -3.18, 13.28], [-6.18, -0.9, 13.46], [-9.17, 1.68, 13.46], [-3.93, -0.69, 13.88], [-3.15, -2.86, 13.88], [-6.5, -4.39, 14.07], [-9.66, 0.54, 14.56], [-1.47, -0.5, 14.71], [-6.95, 3.24, 14.89], [-11.32, 1.53, 15.15], [-6.04, -1.21, 15.92], [-3.76, -2.92, 16.18], [-9.24, 0.82, 16.35], [-1.05, -0.21, 16.5], [-5.04, -2.15, 16.99], [-7.56, 3.19, 17.19], [-6.78, 1.02, 17.19], [-1.54, -1.36, 17.6], [-11.18, 1.22, 17.6], [-6.0, -3.35, 17.79], [-4.42, -1.12, 18.19], [-9.37, 1.34, 19.16], [-7.8, 3.57, 19.53], [-2.64, -1.0, 19.69], [-6.48, -5.31, 19.82], [-6.25, 6.08, 20.21], [-6.25, -3.03, 20.18], [-8.73, 2.36, 20.34], [-6.98, -6.45, 20.91], [-4.29, -0.49, 21.24], [-4.21, -3.73, 21.16], [-7.74, 1.37, 21.35], [-2.16, -0.97, 23.05], [-6.87, -2.95, 22.49], [-12.42, 0.58, 22.76], [-4.06, -0.26, 23.1], [-7.12, 4.37, 23.4], [-4.93, -3.8, 23.46], [-9.92, 0.89, 23.53], [-4.66, -1.46, 24.07], [-7.68, 1.06, 23.64], [-8.36, 3.26, 23.79], [-6.0, 4.22, 24.68], [-6.47, 1.02, 51.04], [-2.62, 0.63, 49.64], [-6.58, 4.86, 49.63], [-4.6, 2.74, 49.59], [-9.2, -3.55, 48.16], [-11.22, -1.27, 48.17], [-7.31, -5.84, 48.29], [-4.6, 2.74, 46.74], [-1.69, -0.69, 46.8], [-4.54, -1.24, 45.32], [-8.4, 3.29, 45.32], [-6.47, 1.03, 45.36], [-3.62, 1.57, 43.89], [-5.57, 3.91, 43.89], [-1.69, -0.69, 43.85], [-6.47, 1.03, 42.46], [-3.56, -2.4, 42.43], [-2.67, 0.48, 41.0], [-6.53, 5.01, 41.0], [-4.59, 2.74, 41.04], [-9.24, -3.57, 39.56], [-11.19, -1.23, 39.57], [-7.3, -5.84, 39.53], [-4.6, 2.75, 38.14], [-1.69, -0.68, 38.1], [-4.54, -1.24, 36.67], [-8.4, 3.29, 36.67], [-6.47, 1.03, 36.71], [-3.62, 1.57, 35.24], [-5.57, 3.91, 35.24], [-1.69, -0.69, 35.2], [-6.47, 1.03, 33.81], [-3.56, -2.4, 33.78], [-2.67, 0.48, 32.35], [-6.53, 5.01, 32.35], [-4.59, 2.74, 32.39], [-9.24, -3.57, 30.91], [-11.19, -1.23, 30.92], [-7.3, -5.84, 30.88], [-4.46, 2.58, 29.44], [-1.48, -0.79, 29.48], [-4.18, -1.05, 28.28], [-8.88, 2.39, 28.07], [-6.4, 0.93, 27.9], [-3.89, 1.48, 26.32], [-6.02, 3.87, 27.01], [-1.62, -0.17, 26.75], [-12.4, -0.81, 25.59], [-10.21, -2.41, 51.04], [-6.36, -2.8, 49.64], [-10.32, 1.43, 49.63], [-8.34, -0.69, 49.59], [-5.46, -0.11, 48.16], [-7.48, 2.17, 48.17], [-3.56, -2.41, 48.29], [-8.34, -0.69, 46.74], [-5.44, -4.12, 46.8], [-8.28, -4.67, 45.32], [-12.14, -0.14, 45.32], [-10.21, -2.41, 45.36], [-7.36, -1.86, 43.89], [-9.31, 0.48, 43.89], [-5.43, -4.12, 43.85], [-10.21, -2.4, 42.46], [-7.31, -5.83, 42.43], [-6.41, -2.95, 41.0], [-10.27, 1.58, 41.0], [-8.34, -0.69, 41.04], [-5.49, -0.14, 39.56], [-7.44, 2.2, 39.57], [-3.56, -2.41, 39.53], [-8.34, -0.69, 38.14], [-5.44, -4.12, 38.1], [-8.28, -4.67, 36.67], [-12.14, -0.14, 36.67], [-10.21, -2.41, 36.71], [-7.36, -1.86, 35.24], [-9.31, 0.48, 35.24], [-5.43, -4.12, 35.2], [-10.21, -2.4, 33.81], [-7.31, -5.83, 33.78], [-6.41, -2.95, 32.35], [-10.27, 1.58, 32.35], [-8.34, -0.69, 32.39], [-5.49, -0.14, 30.91], [-7.44, 2.2, 30.92], [-3.56, -2.41, 30.88], [-8.37, -0.81, 29.22], [-5.78, -3.76, 29.39], [-8.45, -4.1, 27.09], [-12.17, 0.35, 28.2], [-10.64, -2.23, 27.97], [-6.25, -1.42, 25.96], [-9.51, -0.47, 25.92], [-5.43, -4.21, 26.47], [-3.2, -2.31, 25.65]], "largest_force_eV_per_A": 0.046}, "notes_on_the_results": {"warnings": ["Na₃As's bare levels, and so the dipole, are those of its partly filled plane, and may be far from a real surface's. So may the line-up, where the crystals hardly bond.", "The joined cell has rearranged, moving an atom of O in Ca₂V₂O₇ by 1.6 Å and an atom of Na in Na₃As by 2.0 Å, and another search could end elsewhere."]}, "run_times": ["structure search with the learned potential PET-MAD and D3 (228 atoms): 586 s on 16 vCPUs (AMD EPYC).", "r²SCAN+rVV10 potentials and edges of a bulk crystal in our DFT code, 2 runs (8 to 22 atoms): 5 to 8 s each on 16 vCPUs (AMD EPYC).", "HSE06 band edges of a bulk crystal in our DFT code (22 atoms): 12 s on 60 vCPUs (AMD EPYC).", "HSE06 band edges of a bulk crystal in our DFT code (8 atoms): 8 s on 16 vCPUs (Intel Xeon).", "r²SCAN+rVV10 relaxation of a slab in our DFT code, 5 runs (96 to 228 atoms): 89 to 2,113 s each on 16 vCPUs (Intel Xeon).", "r²SCAN+rVV10 single point of a slab in our DFT code, 5 runs (96 to 228 atoms): 66 to 504 s each on 16 vCPUs (Intel Xeon)."]}